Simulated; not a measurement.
{"film": "amorphous In–Ga oxide (In:Ga = 3:1)", "defect": "one added F", "series": "Added F atoms in amorphous In–Ga oxide (In:Ga = 3:1), from site to site", "method": "Plane-wave PAW DFT in our DFT code, at the one k-point (¼, ¼, ¼) and at the film's own fixed lattice. r²SCAN found the structures, with the middle of a smooth cutoff at 330 eV in the searches and then at 540 eV. HSE06, DD-PBE0 and HISS are single points at those structures, at 510 eV. DD-PBE0 has 1/ε∞ = 0.255 of exact exchange, by the film's calculated ε∞, and HISS is a double range-separated hybrid. An even number of electrons was relaxed without spin, and then tested for a lower magnetic state in r²SCAN, but not in the hybrids. \"HSE06, relaxed\" is no single point, but has each structure converged again in HSE06. At each charge DFT relaxed starting structures about the site. Where a first round of those gave a form of the wanted sort, with an even number of electrons, a learned potential proposed more. The lowest form of that sort was taken, which needn't be the lowest in the cell. Where hops were searched, it then settled, step by step, into any lower minimum that it reaches with its charge kept, either over less than 0.2 eV or, if that minimum is no hop away, by a way no higher than its lowest hop. The film wasn't annealed about it. Only the ion F⁻ was searched, between the film's atoms or in the place of an O that it pushes out. The first starts lay within about 3.5 Å of the chosen O, and were followed wherever they relaxed to. A hop moves the defect by over 1.5 Å, or changes which anions are bonded to each other. It keeps its charge all the way, and in r²SCAN has a barrier back of at least 0.15 eV. Ways on which the charge leaves for a band weren't aimed at, and don't count. A move of under 2.5 Å counts only if the ion both loses a metal and gains one. Changing places with an O was hardly searched. A hop may only cross the void that it's in, and leaving that can take several times as much, so the lowest doesn't show how mobile it is. A hop's barrier is r²SCAN's highest saddle over the start, with no zero-point energy or correction for images. Where it has several, those within 0.1 eV of that one were tested too, and some lower ones, as where its prefactor is large. Its rate adds the waiting time over any of them that lengthens the wait by a quarter or more in some method. An untested one may still be the slowest. A rate is along that one way, and counts no time in any minimum but the start. A hop's end may fall further. A single hop may be undone, so these aren't the activation energies of diffusion. Climbing-image nudged elastic bands (NEBs) ran towards the likeliest neighbouring minima. A saddle was sought at each hump, and any that converged was relaxed down both sides, until saddles, or NEBs with no hump, joined the two ends, or a few rounds had run. The lowest hops found are given, with each sort of end in turn. Rates are from harmonic transition-state theory with quantum modes and no thermal expansion, times Skodje and Truhlar's tunnelling factor for a parabolic barrier. A prefactor is one saddle's rate divided by exp(−barrier/kT), so it includes the zero-point energy, which the barrier leaves out. Every method's rate has r²SCAN's prefactor, in which any other mode within 15 cm⁻¹ of zero counts as 15. The modes are the whole cell's, at the lower cutoff. Structures and charges are r²SCAN's. A way that was still unjoined after a few rounds of NEBs was dropped, unless those put it under every joined hop, in which case more were run. In, Ga and Zn count as bonded to O, F or N within 2.65, 2.35 and 2.5 Å, and to Cl within 0.35 more. Two anions are bonded within 2.1 Å, or 2.3 with Cl. A metal's count of O leaves out an added O₂. Its bond to O is broken or made if it passes that length by 0.15 Å on both sides.", "film's_making": "The film is modelled by 8 cubic, periodic and stoichiometric cells of 180 atoms, with no surface and no hydrogen of their own. A learned potential cooled each from a melt, at 10 K/ps from 1,900 to 700 K, at no pressure. r²SCAN relaxed the cells to zero pressure, though a cube keeps a shear stress of about 1 GPa, and aged them: it put a vacancy (neutral, and +2) or a proton at each O, or a hydride beside each metal atom, relaxed, undid that and relaxed again, and kept any form that was over 0.04 eV lower with no O–O or metal–metal bond. A wider search can still find lower ones. A sputtered or ALD film isn't made so, and its structure may differ.", "known_errors": "At 14 sites of seven such defects in two compositions, r²SCAN's search was repeated with about twice the starts and paths. Two, of F and Cl in an O's place, found lower starts and hadn't ended. Of the others' 14 lowest barriers, eight stayed within 0.05 eV, and six fell, by 3 to 23%, so a lower hop is often missed. Converged again in cells four times as large, in r²SCAN at the lower cutoff, 13 barriers moved by 0.06 eV (root mean square; 4% of their mean), and one of them by about 20%. Another, which moves 26 atoms, didn't converge there. At the same structures, 94 r²SCAN barriers, none of them O₂'s, differed in VASP by 0.05 eV (root mean square; 4% of their mean), and the oxide ion's by 9%. Against the RPA at the same structures, 131 barriers of F, Cl, N₂ and the oxide ion differed by 8% in r²SCAN, 4% in HSE06, 5% in DD-PBE0 and 14% in HISS (root mean squares, over their mean of 1.3 eV). These defects' prefactors weren't tested, and nor was the harmonic approximation.", "lab_check": "We know of no measured barrier or rate that is surely this defect's, so these values are unchecked.", "cell": {"atoms": "In54 Ga18 O108", "side_Å": 13.28, "film's_density_g/cm³": 6.51}, "site": "cell 6, site 169, an O that was chosen at random, apart from its cell's others", "charges": [{"charge": "−1", "start": {"it_is": "a fluoride ion", "its_anions": [{"atom": "F", "its_metals_(and_how_many_O_each_has)": "In at 2.20 Å (5 O), In at 2.25 Å (5 O)", "Bader_charge_e": -0.8}]}, "search": "21 relaxations at neighbouring places, 28 NEBs and 15 saddles, some of which may be the same", "hops": [{"hop": "F moves to another place", "its_move_Å": 4.1, "its_metals": {"kept": "none", "lost": "In2", "gained": "In3"}, "saddles_on_the_way": 1, "film's_change": {"furthest_move": "F by 4.10 Å", "move_over_0.5_Å": "1 F and 3 O", "bonds_broken": "2 In–O", "bonds_made": "2 In–O"}, "saddle": {"its_unstable_mode_moves_most": "F", "its_anions": [{"atom": "F", "its_metals_(and_how_many_O_each_has)": "In at 2.21 Å (5 O), In at 2.26 Å (5 O), In at 2.52 Å (5 O)", "Bader_charge_e": -0.8}], "atoms_within_3.5_Å_of_the_moving_F_xyz": "F 0.00 0.00 0.00; In 0.74 -0.52 -2.02; In 0.35 -1.54 1.61; O 1.06 -2.09 -0.50; O -0.82 2.14 0.91; In 1.14 1.80 1.35; O -0.97 0.85 -2.29; O 1.87 -0.06 1.92; O -1.61 -0.73 2.17; In -1.44 2.71 -1.02; O 1.81 2.75 -0.36; O 2.58 0.44 -2.15; In -2.44 1.42 1.93", "imaginary_wavenumber_cm⁻¹": 80}, "end": {"it_is": "a fluoride ion", "its_anions": [{"atom": "F", "its_metals_(and_how_many_O_each_has)": "In at 2.21 Å (6 O), In at 2.39 Å (5 O), In at 2.40 Å (5 O)", "Bader_charge_e": -0.81}]}, "end_over_the_start_eV": {"r²SCAN": 0.84, "HSE06": 0.94, "DD-PBE0": 0.94, "HISS": 1.1, "HSE06, relaxed": 0.95}, "barrier_eV": {"r²SCAN": 1.52, "HSE06": 1.58, "DD-PBE0": 1.59, "HISS": 1.71, "HSE06, relaxed": 1.6}, "barrier's_range_across_methods": {"eV": 0.19, "percent_of_their_mean": 12}, "zero-point_change_eV": -0.02, "rates": {"100 °C": {"prefactor_THz": 10.0, "log10_of_the_rate_per_second": {"r²SCAN": -7.6, "HSE06": -8.4, "DD-PBE0": -8.4, "HISS": -10.1, "HSE06, relaxed": -8.6}, "range_in_decades": 2.6}, "250 °C": {"prefactor_THz": 9.6, "log10_of_the_rate_per_second": {"r²SCAN": -1.7, "HSE06": -2.3, "DD-PBE0": -2.3, "HISS": -3.5, "HSE06, relaxed": -2.4}, "range_in_decades": 1.8}, "400 °C": {"prefactor_THz": 9.4, "log10_of_the_rate_per_second": {"r²SCAN": 1.6, "HSE06": 1.1, "DD-PBE0": 1.1, "HISS": 0.2, "HSE06, relaxed": 1.0}, "range_in_decades": 1.4}}}, {"hop": "F moves to another place", "its_move_Å": 3.39, "its_metals": {"kept": "In", "lost": "In", "gained": "In3"}, "saddles_on_the_way": 1, "film's_change": {"furthest_move": "F by 3.39 Å", "move_over_0.5_Å": "1 F, 5 O and 1 In", "bonds_broken": "3 In–O and 1 Ga–O", "bonds_made": "2 In–O and 1 Ga–O"}, "saddle": {"its_unstable_mode_moves_most": "F", "its_anions": [{"atom": "F", "its_metals_(and_how_many_O_each_has)": "In at 2.14 Å (5 O), In at 2.33 Å (6 O), In at 2.49 Å (5 O), In at 2.63 Å (5 O)", "Bader_charge_e": -0.82}], "atoms_within_3.5_Å_of_the_moving_F_xyz": "F 0.00 0.00 0.00; In 0.36 0.03 -2.11; In -1.04 -1.18 1.72; O 0.73 0.06 2.23; O -1.61 0.63 -1.78; In 1.30 1.78 1.17; In -2.11 1.58 -0.01; O 1.76 1.60 -1.18; O -0.12 -2.64 0.27; In 1.91 -1.94 0.43; O 2.09 -1.19 -1.73; O -0.64 2.66 1.40; O -2.41 0.59 1.93; O -2.84 -1.54 0.46", "imaginary_wavenumber_cm⁻¹": 86}, "end": {"it_is": "a fluoride ion", "its_anions": [{"atom": "F", "its_metals_(and_how_many_O_each_has)": "In at 2.19 Å (5 O), In at 2.24 Å (4 O), In at 2.35 Å (5 O), In at 2.44 Å (5 O)", "Bader_charge_e": -0.8}]}, "end_over_the_start_eV": {"r²SCAN": 1.47, "HSE06": 1.5, "DD-PBE0": 1.49, "HISS": 1.47, "HSE06, relaxed": 1.48}, "barrier_eV": {"r²SCAN": 1.71, "HSE06": 1.86, "DD-PBE0": 1.87, "HISS": 2.08, "HSE06, relaxed": 1.87}, "barrier's_range_across_methods": {"eV": 0.37, "percent_of_their_mean": 20}, "zero-point_change_eV": -0.02, "rates": {"100 °C": {"prefactor_THz": 7.4, "log10_of_the_rate_per_second": {"r²SCAN": -10.2, "HSE06": -12.3, "DD-PBE0": -12.3, "HISS": -15.2, "HSE06, relaxed": -12.3}, "range_in_decades": 5.0}, "250 °C": {"prefactor_THz": 6.6, "log10_of_the_rate_per_second": {"r²SCAN": -3.6, "HSE06": -5.1, "DD-PBE0": -5.1, "HISS": -7.2, "HSE06, relaxed": -5.1}, "range_in_decades": 3.6}, "400 °C": {"prefactor_THz": 6.4, "log10_of_the_rate_per_second": {"r²SCAN": 0.0, "HSE06": -1.1, "DD-PBE0": -1.2, "HISS": -2.8, "HSE06, relaxed": -1.2}, "range_in_decades": 2.8}}}], "barriers_of_the_other_hops_that_were_found,_in_r²SCAN_at_the_lower_cutoff_eV": [1.81, 1.9]}], "note_on_the_runs": "A run of rough relaxations has up to four, with the time of all and the steps of the longest.", "run_times": ["rough r²SCAN relaxations of a search, in our DFT code, 6 runs (181 atoms): 268 to 816 s each on 4 vCPUs (AMD EPYC, Intel Xeon).", "rough r²SCAN bands, with their saddles and descents, in our DFT code, 28 runs (181 atoms): 201 to 7,063 s each on 4 vCPUs (AMD EPYC, Intel Xeon).", "r²SCAN saddle search and single point, in our DFT code, 2 runs (181 atoms): 514 to 763 s each on 8 vCPUs (Intel Xeon).", "single points in HSE06, DD-PBE0, HISS, with the search for lower states, in our DFT code, 4 runs (181 atoms): 40 to 41 s each on one H100.", "HSE06 saddle search and single point, in our DFT code, 2 runs (181 atoms): 31 to 33 s each on one H100.", "r²SCAN relaxation and single point, in our DFT code, 2 runs (181 atoms): 350 to 424 s each on 8 vCPUs (Intel Xeon).", "HSE06 relaxation and single point, in our DFT code, 2 runs (181 atoms): 23 to 24 s each on one H100.", "the whole cell's rough r²SCAN force constants, by finite differences, in our DFT code, 3 runs (181 atoms): 231 to 247 s each on one H100."]}